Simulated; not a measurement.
{"material": "P-6c2 BaTiSi₃O₉(0001) on R-3m Bi₂Te₂Se(0001)", "family": "junctions of semiconductors and insulators", "design": {"substrate": "Bi2Te2Se", "film": "BaTiSi3O9", "fit": 1}, "method": "One abrupt interface between two stoichiometric slabs in vacuum, at 0 K, with the film strained to the substrate. Indices are on the axes of each space group's standard setting. Each crystal was relaxed beforehand in r²SCAN+rVV10 in VASP. The learned potential PET-MAD ranked its faces and endings, and with D3 chose the arrangement, and but for magnetic metals and some other magnets set the film's thinning and inner displacements and each slab's far face, which DFT holds as they are. r²SCAN+rVV10 in our DFT code (PAW, 480 eV, dipole correction) relaxed up to 6 Å on each side of the interface, and the same atoms of each slab alone, for up to three pairs of endings. The values are those of the pair with the highest work of separation less the cost of its two cuts, which is the potential's less what the bare slabs gain in DFT. Band edges are those of the unstrained bulk crystals in HSE06, plus any spin–orbit shift, lined up by the atoms' potentials in each slab's middle, and followed to the interface along any field there. The spin–orbit shifts of Bi₂Te₂Se are HSE06's own, on that build. They're how far the whole zone's edges move, against the mean potential, when the coupling is turned on. The spin–orbit shifts of BaTiSi₃O₉ are from r²SCAN in VASP.", "check_against_measurements": {"summary": "The valence offsets were compared with published measurements on 103 pairs, whatever face was measured, and the conduction offsets on 40, many of them derived from measured gaps. They were 0.91 and 0.93 eV off (root mean square). Half of the valence offsets were within 0.38 eV, but 19 missed by over 1 eV, and the worst by 3.9 eV. Sorted afterwards, those with a face that is said to be made neutral by a partly filled plane, or with a warning of a field, did no better than predicting no change, and those with a gap of over 6 eV were about 1.2 eV off. The work and the dipole are unchecked. About a fifth of the library was added after this comparison: most of its magnets, ordered alloys and semimetals, every crystal of over 24 atoms, and those with Pr, Nd or a noble gas.", "properties": {"valence offset": {"bar": "missed, with a mean error in a change of 0.92 eV, against a bar of 0.35 and 1.76 for predicting no change", "least_change_taken_as_resolved": "0.95 eV"}, "conduction offset": {"bar": "missed, with a mean error in a change of 0.70 eV, against a bar of 0.35 and 1.42 for predicting no change", "least_change_taken_as_resolved": "0.95 eV"}}}, "known_limit": "Our DFT code often warns that a k-mesh, which is shifted off Γ, lacks the crystal's symmetry. For 107 bulk crystals with that warning, the HSE06 gaps were within 0.1 eV of VASP's. Its effect on the slabs is untested.", "warnings": ["Only those faces of BaTiSi₃O₉ that have small cells were tried, so it may have one of lower energy.", "Nothing tests how far the two crystals would react in time, or whether this interface could be grown. Other faces, endings or oxygen contents can give very different values."], "caution": "Some of these results are doubtful; see the notes after them.", "substrate": {"formula": "Bi2Te2Se", "space_group": "R-3m", "lattice_lengths_A": [4.306, 4.306, 30.945], "face": "(0001)", "cells_in_the_ending": 1, "outer_planes_before_relaxing": "Te, Bi at 1.8 Å", "on_the_relaxed_bare_face": "each element's outermost atom lies at a depth of 0.0 Å for Te, 1.8 Å for Bi and 3.6 Å for Se", "hse06_gap_eV": 0.24, "r2scan_rvv10_gap_without_spin_orbit_coupling_eV": 0.54, "spin_orbit_coupling_included": true, "bare_ionisation_energy_eV": 5.41, "bare_electron_affinity_eV": 5.17}, "film": {"formula": "BaTiSi3O9", "space_group": "P-6c2", "lattice_lengths_A": [6.63, 6.63, 9.784], "face": "(0001)", "cells_in_the_ending": 2, "outer_planes_before_relaxing": "O₃, Ba₂Ti₂ at 1.1 Å, O₆ at 2.2 Å", "on_the_relaxed_bare_face": "each element's outermost atom lies at a depth of 0.0 Å for O, 0.7 Å for Ba, 1.2 Å for Ti and 3.7 Å for Si", "note": "The lattice lengths are the unstrained crystal's, and the bare levels the strained film's.", "hse06_gap_eV": 5.07, "r2scan_rvv10_gap_without_spin_orbit_coupling_eV": 3.72, "spin_orbit_coupling_included": true, "bare_ionisation_energy_eV": 7.83, "bare_electron_affinity_eV": 2.76}, "fit": "4 cells of BaTiSi₃O₉(0001) on 9 of Bi₂Te₂Se(0001), with [1-210] along [1-210], in 144.5 Å² and 359 atoms; the film is strained by −2.6% and −2.6% in the plane and +2.2% along its normal", "values": {"valence_offset_eV": -2.66, "conduction_offset_eV": 2.17, "work_of_separation_J_per_m2": 0.27, "shortest_distance_across_A": 2.84, "interface_dipole_eV": -0.23, "alignment": "straddling (type I), with the lower conduction edge in Bi₂Te₂Se and the higher valence edge in Bi₂Te₂Se"}, "standard_errors": {}, "definitions": {"valence_offset_eV": "The film's valence edge less the substrate's.", "conduction_offset_eV": "The film's conduction edge less the substrate's.", "work_of_separation_J_per_m2": "The energy to part the interface into two relaxed slabs, with the film still strained.", "shortest_distance_across_A": "The shortest distance between an atom of the substrate and one of the film.", "interface_dipole_eV": "How far joining raises the film's levels against the substrate's, from where a common vacuum level puts them."}, "search": ["the learned potential PET-MAD, with D3's dispersion, relaxed 32 placings of 2 pairs of endings, and has a work of separation of 0.34 J/m² for this one", "Bi₂Te₂Se ends, before relaxing and in one cell of its face, in Te, Bi at 1.8 Å", "BaTiSi₃O₉(0001) is made neutral by a partly filled outer plane, and ends, before relaxing and in 2 cells of its face, in O₃, Ba₂Ti₂ at 1.1 Å, O₆ at 2.2 Å"], "other_endings": null, "bonding": "shortest distance across 2.84 Å (O–Te, the film's atom first); contacts within 1.17 times their covalent radii and 0.7 Å of both atoms' shortest: Ba–Te 3.5 per nm² at 3.68–3.96 Å", "structure": {"cell_A": [[12.919, 0.0, 0.0], [-6.459, 11.188, 0.0], [0.0, 0.0, 64.0]], "symbols": "Te Bi Se Bi Te Te Bi Se Bi Te Te Bi Se Bi Te Te Bi Se Bi Te Te Bi Se Bi Te Te Bi Se Bi Te Te Bi Se Bi Te Te Bi Se Bi Te Te Bi Se Bi Te Te Bi Se Bi Te Te Bi Se Bi Te Te Bi Se Bi Te Te Bi Se Bi Te Te Bi Se Bi Te Te Bi Se Bi Te Te Bi Se Bi Te Te Bi Se Bi Te Te Bi Se Bi Te Te Bi Se Bi Te Te Bi Se Bi Te Te Bi Se Bi Te Te Bi Se Bi Te Te Bi Se Bi Te Te Bi Se Bi Te Te Bi Se Bi Te Te Bi Se Bi Te Te Bi Se Bi Te O O O Si Si Si O O O Si Si Si O O O O O O O O O Ba Ti Ba Ti O O O O O O Si Si Si O O O Si Si Si O O O O O O O O O Ba Ti Ba Ti O O O O O O Si Si Si O O O Si Si Si O O O O O O O O O Ba Ti Ba Ti O O O O O O Si Si Si O O O Si Si Si O O O O O O O O O Ba Ti Ba Ti O O O O O O Si Si Si O O O Si Si Si O O O O O O O O O Ba Ti Ba Ti O O O O O O Si Si Si O O O Si Si Si O O O O O O O O O Ba Ti Ba Ti O O O O O O Si Si Si O O O Si Si Si O O O O O O O O O Ba Ti Ba Ti O O O O O O Si Si Si O O O Si Si Si O O O O O O O O O Ba Ti Ba Ti O O O", "substrate_atoms": 135, "positions_from_the_learned_potential_A": [[0.01, 0.0, 7.22], [2.16, 1.25, 8.97], [0.0, 2.49, 10.83], [4.31, 0.0, 12.66], [2.15, 1.24, 14.42], [0.0, 2.49, 17.53], [4.31, 0.0, 19.28], [2.15, 1.24, 21.13], [-0.0, 2.49, 22.98], [2.15, 3.73, 24.74], [2.15, 1.24, 27.84], [-0.0, 2.49, 29.6], [6.44, 11.18, 31.45], [2.19, 1.26, 33.24], [0.01, 2.58, 34.92], [-2.14, 3.73, 7.22], [0.01, 4.98, 8.97], [-2.15, 6.22, 10.83], [2.15, 3.73, 12.66], [-0.0, 4.97, 14.42], [-2.15, 6.22, 17.53], [2.15, 3.73, 19.28], [-0.0, 4.97, 21.13], [-2.15, 6.22, 22.98], [-0.0, 7.46, 24.74], [0.0, 4.97, 27.84], [-2.15, 6.22, 29.6], [10.72, 3.69, 31.37], [-0.04, 5.04, 33.24], [-2.12, 6.22, 35.04], [-4.3, 7.46, 7.22], [-2.15, 8.71, 8.97], [-4.3, 9.95, 10.83], [-0.0, 7.46, 12.66], [-2.15, 8.7, 14.42], [-4.31, 9.94, 17.53], [-0.0, 7.46, 19.28], [-2.15, 8.7, 21.13], [-4.31, 9.94, 22.98], [-2.15, 11.19, 24.74], [-2.15, 8.7, 27.84], [-4.31, 9.94, 29.6], [8.58, 7.47, 31.44], [-2.14, 8.64, 33.29], [-4.26, 9.95, 35.0], [4.31, 0.0, 7.22], [6.47, 1.25, 8.97], [4.31, 2.49, 10.83], [8.61, 0.0, 12.66], [6.46, 1.24, 14.42], [4.31, 2.49, 17.53], [8.61, 0.0, 19.28], [6.46, 1.24, 21.13], [4.31, 2.49, 22.98], [6.46, 3.73, 24.74], [6.46, 1.24, 27.84], [4.31, 2.49, 29.6], [4.3, 0.03, 31.4], [6.43, 1.24, 33.33], [4.29, 2.48, 35.04], [2.16, 3.73, 7.22], [4.31, 4.98, 8.97], [2.16, 6.22, 10.83], [6.46, 3.73, 12.66], [4.31, 4.97, 14.42], [2.15, 6.22, 17.53], [6.46, 3.73, 19.28], [4.31, 4.97, 21.13], [2.15, 6.22, 22.98], [4.31, 7.46, 24.74], [4.31, 4.97, 27.84], [2.15, 6.22, 29.6], [2.19, 3.7, 31.37], [4.26, 4.95, 33.32], [2.07, 6.17, 35.05], [0.01, 7.46, 7.22], [2.16, 8.71, 8.97], [0.0, 9.95, 10.83], [4.31, 7.46, 12.66], [2.15, 8.7, 14.42], [0.0, 9.94, 17.53], [4.31, 7.46, 19.28], [2.15, 8.7, 21.13], [-0.0, 9.94, 22.98], [2.15, 11.19, 24.74], [2.15, 8.7, 27.84], [-0.0, 9.94, 29.6], [0.01, 7.5, 31.36], [2.11, 8.67, 33.31], [-0.02, 9.9, 35.06], [8.62, 0.0, 7.22], [10.77, 1.25, 8.97], [8.62, 2.49, 10.83], [12.92, 0.0, 12.66], [10.77, 1.24, 14.42], [8.61, 2.49, 17.53], [12.92, 0.0, 19.28], [10.77, 1.24, 21.13], [8.61, 2.49, 22.98], [10.77, 3.73, 24.74], [10.77, 1.24, 27.84], [8.61, 2.49, 29.6], [2.16, 11.17, 31.44], [10.73, 1.26, 33.27], [8.6, 2.51, 35.05], [6.47, 3.73, 7.22], [8.62, 4.98, 8.97], [6.46, 6.22, 10.83], [10.77, 3.73, 12.66], [8.61, 4.97, 14.42], [6.46, 6.22, 17.53], [10.77, 3.73, 19.28], [8.61, 4.97, 21.13], [6.46, 6.22, 22.98], [8.61, 7.46, 24.74], [8.61, 4.97, 27.84], [6.46, 6.22, 29.6], [6.46, 3.73, 31.46], [8.62, 4.97, 33.29], [6.45, 6.2, 35.01], [4.31, 7.46, 7.22], [6.47, 8.71, 8.97], [4.31, 9.95, 10.83], [8.61, 7.46, 12.66], [6.46, 8.7, 14.42], [4.31, 9.94, 17.53], [8.61, 7.46, 19.28], [6.46, 8.7, 21.13], [4.31, 9.94, 22.98], [6.46, 11.19, 24.74], [6.46, 8.7, 27.84], [4.31, 9.94, 29.6], [4.32, 7.46, 31.45], [6.45, 8.7, 33.28], [4.26, 9.96, 35.01], [6.33, 1.65, 56.78], [1.35, 10.86, 56.72], [9.02, 5.58, 56.67], [5.34, 7.57, 55.78], [7.26, 9.58, 55.96], [8.02, 6.63, 55.93], [5.72, 8.98, 56.4], [-4.7, 8.23, 56.26], [6.34, 6.4, 56.24], [7.99, 1.36, 56.22], [3.1, 4.12, 55.95], [4.79, 1.69, 56.17], [8.28, 3.14, 56.09], [4.49, 3.34, 56.37], [9.75, 1.11, 56.56], [7.77, 1.25, 54.58], [5.05, 1.0, 54.67], [0.66, 9.85, 54.39], [4.2, 7.41, 54.75], [8.02, 6.3, 54.36], [3.63, 4.63, 54.49], [-3.19, 10.06, 53.59], [6.51, 0.44, 53.47], [6.4, 4.02, 53.85], [-3.26, 6.04, 53.31], [5.84, 1.89, 52.3], [8.03, 0.32, 52.24], [-0.88, 10.38, 52.3], [-3.83, 7.54, 52.28], [4.84, 5.98, 52.34], [8.77, 4.82, 52.25], [8.17, 7.56, 50.96], [6.0, 9.59, 50.96], [5.33, 6.69, 50.96], [7.55, 9.07, 50.96], [5.01, 8.29, 50.95], [6.95, 6.48, 50.96], [4.94, 1.96, 50.96], [9.23, 3.99, 50.96], [8.56, 1.1, 50.96], [4.32, 3.47, 50.96], [8.24, 2.69, 50.95], [3.72, 0.89, 50.96], [8.06, 0.41, 49.59], [-0.8, 10.36, 49.59], [5.78, 1.88, 49.59], [4.83, 6.01, 49.59], [8.88, 4.77, 49.59], [-3.91, 7.47, 49.59], [-3.19, 9.81, 48.46], [6.5, 0.49, 48.46], [6.5, 4.22, 48.46], [-3.19, 6.08, 48.46], [4.94, 0.41, 47.32], [0.89, 10.36, 47.32], [7.22, 1.88, 47.32], [8.17, 6.01, 47.32], [4.12, 4.76, 47.32], [3.99, 7.47, 47.32], [4.83, 7.56, 45.96], [7.0, 9.59, 45.96], [7.67, 6.69, 45.96], [5.46, 9.07, 45.95], [7.99, 8.29, 45.96], [6.05, 6.48, 45.96], [8.06, 1.96, 45.96], [3.77, 3.99, 45.96], [4.44, 1.1, 45.96], [8.68, 3.47, 45.95], [4.76, 2.7, 45.96], [9.28, 0.89, 45.96], [7.22, 1.88, 44.59], [4.94, 0.41, 44.59], [0.89, 10.36, 44.59], [3.99, 7.47, 44.59], [8.17, 6.01, 44.59], [4.12, 4.76, 44.59], [-3.19, 9.81, 43.46], [6.5, 0.49, 43.46], [6.5, 4.22, 43.46], [-3.19, 6.08, 43.46], [5.78, 1.94, 42.38], [8.07, 0.35, 42.29], [-0.79, 10.41, 42.19], [-3.96, 7.57, 42.49], [4.71, 5.91, 42.23], [8.83, 4.82, 42.25], [8.19, 7.48, 41.1], [5.99, 9.48, 40.98], [5.36, 6.62, 40.95], [7.54, 9.0, 40.86], [4.99, 8.21, 41.0], [6.95, 6.46, 41.23], [4.89, 2.08, 41.07], [9.1, 4.0, 40.89], [8.62, 1.07, 40.99], [4.2, 3.53, 40.99], [8.22, 2.63, 41.03], [3.76, 0.92, 41.03], [8.19, 0.42, 39.55], [-0.85, 10.23, 39.43], [5.76, 2.02, 39.7], [5.13, 5.99, 39.48], [8.66, 4.65, 39.48], [-3.79, 7.24, 39.85], [-3.29, 9.27, 38.47], [6.49, 0.59, 38.82], [6.42, 4.01, 37.99], [-3.05, 5.81, 38.45], [6.52, 1.09, 37.23], [4.11, 4.58, 37.41], [3.39, 7.24, 37.27], [-0.13, 1.65, 56.78], [-5.11, 10.86, 56.72], [2.56, 5.58, 56.67], [-1.11, 7.57, 55.78], [0.81, 9.58, 55.96], [1.56, 6.63, 55.93], [-0.74, 8.98, 56.4], [1.76, 8.23, 56.26], [-0.12, 6.4, 56.24], [1.53, 1.36, 56.22], [9.56, 4.12, 55.95], [11.25, 1.69, 56.17], [1.82, 3.14, 56.09], [10.95, 3.34, 56.37], [3.29, 1.11, 56.56], [1.31, 1.25, 54.58], [11.51, 1.0, 54.67], [7.12, 9.85, 54.39], [-2.26, 7.41, 54.75], [1.56, 6.3, 54.36], [10.09, 4.63, 54.49], [3.27, 10.06, 53.59], [0.05, 0.44, 53.47], [-0.06, 4.02, 53.85], [3.2, 6.04, 53.31], [-0.62, 1.89, 52.3], [1.57, 0.32, 52.24], [5.58, 10.38, 52.3], [2.63, 7.54, 52.28], [-1.62, 5.98, 52.34], [2.31, 4.82, 52.25], [1.71, 7.56, 50.96], [-0.46, 9.59, 50.96], [-1.13, 6.69, 50.96], [1.09, 9.07, 50.96], [-1.45, 8.29, 50.95], [0.49, 6.48, 50.96], [11.4, 1.96, 50.96], [2.77, 3.99, 50.96], [2.1, 1.1, 50.96], [10.77, 3.47, 50.96], [1.78, 2.69, 50.95], [10.18, 0.89, 50.96], [1.6, 0.41, 49.59], [5.65, 10.36, 49.59], [-0.68, 1.88, 49.59], [-1.63, 6.01, 49.59], [2.43, 4.77, 49.59], [2.55, 7.47, 49.59], [3.27, 9.81, 48.46], [0.04, 0.49, 48.46], [0.04, 4.22, 48.46], [3.27, 6.08, 48.46], [11.4, 0.41, 47.32], [-5.57, 10.36, 47.32], [0.76, 1.88, 47.32], [1.71, 6.01, 47.32], [-2.34, 4.76, 47.32], [-2.47, 7.47, 47.32], [-1.63, 7.56, 45.96], [0.54, 9.59, 45.96], [1.21, 6.69, 45.96], [-1.0, 9.07, 45.95], [1.53, 8.29, 45.96], [-0.41, 6.48, 45.96], [1.6, 1.96, 45.96], [10.23, 3.99, 45.96], [10.9, 1.1, 45.96], [2.23, 3.47, 45.95], [11.22, 2.7, 45.96], [2.82, 0.89, 45.96], [0.76, 1.88, 44.59], [11.4, 0.41, 44.59], [-5.57, 10.36, 44.59], [-2.47, 7.47, 44.59], [1.71, 6.01, 44.59], [-2.34, 4.76, 44.59], [3.27, 9.81, 43.46], [0.04, 0.49, 43.46], [0.04, 4.22, 43.46], [3.27, 6.08, 43.46], [-0.66, 1.92, 42.29], [1.59, 0.36, 42.28], [5.67, 10.35, 42.28], [2.49, 7.56, 42.45], [-1.73, 5.97, 42.22], [2.31, 4.81, 42.26], [1.73, 7.52, 41.04], [-0.47, 9.54, 40.89], [-1.13, 6.68, 40.92], [1.08, 9.03, 40.81], [-1.48, 8.28, 40.94], [0.47, 6.5, 41.11], [11.38, 2.06, 40.96], [2.64, 4.03, 40.9], [2.15, 1.08, 40.97], [10.68, 3.52, 40.88], [1.74, 2.65, 40.93], [10.24, 0.9, 40.98], [1.76, 0.37, 39.55], [5.59, 10.19, 39.55], [-0.73, 1.97, 39.55], [-1.42, 6.07, 39.45], [2.29, 4.72, 39.5], [2.68, 7.3, 39.79], [3.23, 9.36, 38.48], [0.05, 0.44, 38.81], [-0.02, 4.2, 38.18], [3.54, 5.89, 38.42], [0.05, 0.4, 37.15], [-2.33, 4.57, 37.43], [-3.43, 7.08, 37.26]], "relaxed_positions_A": [[0.01, 0.0, 7.22], [2.16, 1.25, 8.97], [0.0, 2.49, 10.83], [4.31, 0.0, 12.66], [2.15, 1.24, 14.42], [0.0, 2.49, 17.53], [4.31, 0.0, 19.28], [2.15, 1.24, 21.13], [0.0, 2.49, 22.98], [2.15, 3.73, 24.74], [2.15, 1.24, 27.84], [0.0, 2.49, 29.6], [6.44, 11.18, 31.47], [2.2, 1.26, 33.23], [0.01, 2.55, 34.93], [-2.14, 3.73, 7.22], [0.01, 4.98, 8.97], [-2.15, 6.22, 10.83], [2.15, 3.73, 12.66], [0.0, 4.97, 14.42], [-2.15, 6.22, 17.53], [2.15, 3.73, 19.28], [0.0, 4.97, 21.13], [-2.15, 6.22, 22.98], [0.0, 7.46, 24.74], [0.0, 4.97, 27.84], [-2.15, 6.22, 29.6], [10.71, 3.7, 31.4], [-0.02, 5.02, 33.23], [-2.1, 6.21, 35.04], [-4.3, 7.46, 7.22], [-2.15, 8.71, 8.97], [-4.3, 9.95, 10.83], [0.0, 7.46, 12.66], [-2.15, 8.7, 14.42], [-4.31, 9.94, 17.53], [0.0, 7.46, 19.28], [-2.15, 8.7, 21.13], [-4.31, 9.94, 22.98], [-2.15, 11.19, 24.74], [-2.15, 8.7, 27.84], [-4.31, 9.94, 29.6], [8.59, 7.47, 31.46], [-2.13, 8.64, 33.29], [-4.28, 9.95, 34.99], [4.31, 0.0, 7.22], [6.47, 1.25, 8.97], [4.31, 2.49, 10.83], [8.61, 0.0, 12.66], [6.46, 1.24, 14.42], [4.31, 2.49, 17.53], [8.61, 0.0, 19.28], [6.46, 1.24, 21.13], [4.31, 2.49, 22.98], [6.46, 3.73, 24.74], [6.46, 1.24, 27.84], [4.31, 2.49, 29.6], [4.32, 0.03, 31.42], [6.44, 1.25, 33.35], [4.28, 2.47, 35.07], [2.16, 3.73, 7.22], [4.31, 4.98, 8.97], [2.16, 6.22, 10.83], [6.46, 3.73, 12.66], [4.31, 4.97, 14.42], [2.15, 6.22, 17.53], [6.46, 3.73, 19.28], [4.31, 4.97, 21.13], [2.15, 6.22, 22.98], [4.31, 7.46, 24.74], [4.31, 4.97, 27.84], [2.15, 6.22, 29.6], [2.21, 3.7, 31.4], [4.28, 4.95, 33.35], [2.07, 6.17, 35.05], [0.01, 7.46, 7.22], [2.16, 8.71, 8.97], [0.0, 9.95, 10.83], [4.31, 7.46, 12.66], [2.15, 8.7, 14.42], [0.0, 9.94, 17.53], [4.31, 7.46, 19.28], [2.15, 8.7, 21.13], [0.0, 9.94, 22.98], [2.15, 11.19, 24.74], [2.15, 8.7, 27.84], [0.0, 9.94, 29.6], [0.01, 7.51, 31.39], [2.13, 8.68, 33.31], [-0.01, 9.9, 35.08], [8.62, 0.0, 7.22], [10.77, 1.25, 8.97], [8.62, 2.49, 10.83], [12.92, 0.0, 12.66], [10.77, 1.24, 14.42], [8.61, 2.49, 17.53], [12.92, 0.0, 19.28], [10.77, 1.24, 21.13], [8.61, 2.49, 22.98], [10.77, 3.73, 24.74], [10.77, 1.24, 27.84], [8.61, 2.49, 29.6], [2.16, 11.17, 31.46], [10.73, 1.27, 33.25], [8.62, 2.51, 35.07], [6.47, 3.73, 7.22], [8.62, 4.98, 8.97], [6.46, 6.22, 10.83], [10.77, 3.73, 12.66], [8.61, 4.97, 14.42], [6.46, 6.22, 17.53], [10.77, 3.73, 19.28], [8.61, 4.97, 21.13], [6.46, 6.22, 22.98], [8.61, 7.46, 24.74], [8.61, 4.97, 27.84], [6.46, 6.22, 29.6], [6.45, 3.72, 31.48], [8.63, 4.97, 33.32], [6.46, 6.23, 35.05], [4.31, 7.46, 7.22], [6.47, 8.71, 8.97], [4.31, 9.95, 10.83], [8.61, 7.46, 12.66], [6.46, 8.7, 14.42], [4.31, 9.94, 17.53], [8.61, 7.46, 19.28], [6.46, 8.7, 21.13], [4.31, 9.94, 22.98], [6.46, 11.19, 24.74], [6.46, 8.7, 27.84], [4.31, 9.94, 29.6], [4.32, 7.46, 31.47], [6.46, 8.7, 33.26], [4.29, 9.97, 35.01], [6.32, 1.65, 56.84], [1.34, 10.87, 56.77], [9.01, 5.59, 56.72], [5.33, 7.57, 55.83], [7.25, 9.59, 56.02], [8.01, 6.64, 55.98], [5.71, 8.99, 56.45], [-4.71, 8.24, 56.31], [6.33, 6.41, 56.3], [7.98, 1.37, 56.27], [3.09, 4.13, 56.0], [4.78, 1.7, 56.23], [8.27, 3.15, 56.14], [4.48, 3.35, 56.42], [9.74, 1.12, 56.62], [7.76, 1.26, 54.64], [5.04, 1.01, 54.72], [0.65, 9.86, 54.44], [4.19, 7.42, 54.81], [8.0, 6.31, 54.42], [3.62, 4.64, 54.54], [-3.2, 10.07, 53.64], [6.5, 0.45, 53.52], [6.39, 4.03, 53.9], [-3.27, 6.05, 53.36], [5.83, 1.9, 52.36], [8.02, 0.33, 52.3], [-0.89, 10.39, 52.36], [-3.84, 7.55, 52.34], [4.83, 5.99, 52.4], [8.76, 4.83, 52.31], [8.16, 7.57, 51.01], [5.99, 9.6, 51.01], [5.32, 6.7, 51.02], [7.53, 9.08, 51.01], [5.0, 8.3, 51.01], [6.94, 6.49, 51.01], [4.93, 1.97, 51.01], [9.22, 4.0, 51.01], [8.55, 1.11, 51.02], [4.31, 3.48, 51.01], [8.23, 2.7, 51.01], [3.71, 0.89, 51.01], [8.05, 0.42, 49.65], [-0.81, 10.37, 49.65], [5.77, 1.89, 49.65], [4.82, 6.02, 49.65], [8.87, 4.78, 49.65], [-3.92, 7.48, 49.65], [-3.2, 9.82, 48.52], [6.49, 0.5, 48.51], [6.49, 4.23, 48.52], [-3.2, 6.09, 48.51], [4.93, 0.42, 47.38], [0.88, 10.37, 47.38], [7.21, 1.89, 47.38], [8.16, 6.02, 47.38], [4.11, 4.77, 47.38], [3.98, 7.48, 47.38], [4.82, 7.57, 46.01], [6.99, 9.6, 46.01], [7.66, 6.7, 46.01], [5.44, 9.08, 46.01], [7.98, 8.3, 46.01], [6.04, 6.49, 46.01], [8.05, 1.97, 46.01], [3.76, 4.0, 46.01], [4.43, 1.11, 46.01], [8.67, 3.48, 46.01], [4.75, 2.7, 46.01], [9.27, 0.89, 46.01], [7.21, 1.89, 44.65], [4.93, 0.42, 44.65], [0.88, 10.37, 44.65], [3.98, 7.48, 44.65], [8.16, 6.02, 44.65], [4.11, 4.77, 44.65], [-3.2, 9.82, 43.51], [6.49, 0.49, 43.51], [6.49, 4.23, 43.51], [-3.2, 6.09, 43.51], [5.77, 1.96, 42.45], [8.07, 0.36, 42.37], [-0.8, 10.43, 42.26], [-3.98, 7.58, 42.58], [4.72, 5.93, 42.31], [8.82, 4.82, 42.33], [8.19, 7.5, 41.17], [5.98, 9.49, 41.03], [5.37, 6.62, 41.02], [7.53, 9.01, 40.93], [4.99, 8.21, 41.05], [6.95, 6.47, 41.32], [4.89, 2.1, 41.13], [9.08, 4.01, 40.97], [8.62, 1.08, 41.05], [4.19, 3.55, 41.06], [8.2, 2.64, 41.12], [3.76, 0.93, 41.09], [8.17, 0.42, 39.63], [-0.87, 10.23, 39.49], [5.76, 2.03, 39.76], [5.14, 5.96, 39.57], [8.62, 4.65, 39.58], [-3.77, 7.25, 39.95], [-3.32, 9.27, 38.51], [6.48, 0.6, 38.87], [6.43, 4.0, 38.01], [-3.07, 5.81, 38.53], [6.53, 1.14, 37.29], [4.12, 4.57, 37.5], [3.5, 7.27, 37.37], [-0.14, 1.65, 56.84], [-5.12, 10.87, 56.77], [2.55, 5.59, 56.72], [-1.12, 7.57, 55.83], [0.8, 9.59, 56.02], [1.55, 6.64, 55.98], [-0.75, 8.99, 56.45], [1.75, 8.24, 56.31], [-0.13, 6.41, 56.3], [1.52, 1.37, 56.27], [9.55, 4.13, 56.0], [11.24, 1.7, 56.23], [1.81, 3.15, 56.14], [10.94, 3.35, 56.42], [3.28, 1.12, 56.62], [1.3, 1.26, 54.64], [11.5, 1.01, 54.72], [7.1, 9.86, 54.44], [-2.27, 7.42, 54.81], [1.55, 6.31, 54.42], [10.08, 4.64, 54.54], [3.26, 10.07, 53.64], [0.04, 0.45, 53.52], [-0.07, 4.03, 53.9], [3.19, 6.05, 53.36], [-0.63, 1.9, 52.36], [1.56, 0.33, 52.3], [5.57, 10.39, 52.36], [2.62, 7.55, 52.34], [-1.63, 5.99, 52.4], [2.3, 4.83, 52.31], [1.7, 7.57, 51.01], [-0.47, 9.6, 51.01], [-1.14, 6.7, 51.02], [1.08, 9.08, 51.01], [-1.46, 8.3, 51.01], [0.48, 6.49, 51.01], [11.39, 1.97, 51.01], [2.76, 4.0, 51.01], [2.09, 1.11, 51.02], [10.76, 3.48, 51.01], [1.77, 2.7, 51.01], [10.17, 0.89, 51.01], [1.59, 0.42, 49.65], [5.64, 10.37, 49.65], [-0.69, 1.89, 49.65], [-1.64, 6.02, 49.65], [2.41, 4.78, 49.65], [2.54, 7.48, 49.65], [3.26, 9.82, 48.52], [0.03, 0.5, 48.51], [0.03, 4.23, 48.52], [3.26, 6.09, 48.51], [11.39, 0.42, 47.38], [-5.58, 10.37, 47.38], [0.75, 1.89, 47.38], [1.7, 6.02, 47.38], [-2.35, 4.77, 47.38], [-2.48, 7.48, 47.38], [-1.64, 7.57, 46.01], [0.53, 9.6, 46.01], [1.2, 6.7, 46.01], [-1.01, 9.08, 46.01], [1.52, 8.3, 46.01], [-0.42, 6.49, 46.01], [1.59, 1.97, 46.01], [10.22, 4.0, 46.01], [10.89, 1.11, 46.01], [2.22, 3.48, 46.01], [11.21, 2.7, 46.01], [2.81, 0.89, 46.01], [0.75, 1.89, 44.65], [11.38, 0.42, 44.65], [-5.58, 10.37, 44.65], [-2.48, 7.48, 44.65], [1.7, 6.02, 44.65], [-2.35, 4.77, 44.65], [3.26, 9.82, 43.51], [0.03, 0.49, 43.51], [0.03, 4.23, 43.51], [3.26, 6.09, 43.51], [-0.67, 1.93, 42.35], [1.58, 0.38, 42.35], [5.66, 10.35, 42.35], [2.49, 7.56, 42.51], [-1.74, 5.98, 42.28], [2.31, 4.82, 42.34], [1.72, 7.53, 41.1], [-0.49, 9.56, 40.95], [-1.13, 6.69, 40.98], [1.06, 9.05, 40.89], [-1.49, 8.28, 41.03], [0.47, 6.51, 41.19], [11.37, 2.08, 41.02], [2.63, 4.04, 40.96], [2.15, 1.09, 41.03], [10.66, 3.54, 40.96], [1.73, 2.66, 41.02], [10.23, 0.91, 41.04], [1.75, 0.37, 39.62], [5.59, 10.2, 39.61], [-0.73, 2.0, 39.61], [-1.4, 6.07, 39.51], [2.27, 4.73, 39.57], [2.66, 7.32, 39.84], [3.23, 9.38, 38.51], [0.04, 0.46, 38.86], [-0.02, 4.21, 38.21], [3.56, 5.9, 38.49], [0.08, 0.41, 37.21], [-2.36, 4.54, 37.55], [-3.47, 7.08, 37.37]], "largest_force_eV_per_A": 0.049}, "notes_on_the_results": {"warnings": ["Spin–orbit coupling may close or invert Bi₂Te₂Se's gap, so its edges may be out by a few tenths of an eV.", "In the slab of BaTiSi₃O₉, the elements' potentials have shifted from the bulk's by amounts that differ by 0.49 eV, and their mean places its edges.", "BaTiSi₃O₉'s bare levels, and so the dipole, are those of its partly filled plane, and may be far from a real surface's. So may the line-up, where the crystals hardly bond.", "The joined cell has rearranged, moving an atom of O in BaTiSi₃O₉ by 1.6 Å, and another search could end elsewhere.", "The comparison with measurements had no search of the whole zone, and took every spin–orbit shift from r²SCAN, so it doesn't test how the edges of Bi₂Te₂Se are found here."], "why_null": "Values of other_endings that aren't known to be sound are left out."}, "run_times": ["structure search with the learned potential PET-MAD and D3 (359 atoms): 1,067 s on 16 vCPUs (Intel Xeon).", "r²SCAN+rVV10 potentials and edges of a bulk crystal in our DFT code, 2 runs (5 to 28 atoms): 8 s each on 16 vCPUs (AMD EPYC).", "HSE06 band edges of a bulk crystal in our DFT code (5 atoms): 10 s on 16 vCPUs (AMD EPYC).", "HSE06 band edges of a bulk crystal in our DFT code (28 atoms): 24 s on 60 vCPUs (Intel Xeon).", "r²SCAN+rVV10 relaxation of a slab in our DFT code, 2 runs (359 atoms): 2,001 to 3,226 s each on 60 vCPUs (Intel Xeon).", "r²SCAN+rVV10 single point of a slab in our DFT code, 2 runs (359 atoms): 568 to 1,133 s each on 60 vCPUs (Intel Xeon).", "r²SCAN+rVV10 relaxation of a slab in our DFT code, 3 runs (135 to 224 atoms): 107 to 414 s each on 16 vCPUs (AMD EPYC, Intel Xeon).", "r²SCAN+rVV10 single point of a slab in our DFT code, 3 runs (135 to 224 atoms): 79 to 171 s each on 16 vCPUs (AMD EPYC, Intel Xeon).", "HSE06 band edges of Bi₂Te₂Se, at listed points and over the zone, in our DFT code (5 atoms): 17 s on 16 vCPUs (Intel Xeon).", "HSE06 band edges of Bi₂Te₂Se over the zone, without and with spin–orbit coupling, each started from r²SCAN, in our DFT code (5 atoms): 172 s on 16 vCPUs (Intel Xeon).", "HSE06 band edges of BaTiSi₃O₉, at listed points and over the zone, in our DFT code (28 atoms): 31 s on 16 vCPUs (AMD EPYC)."]}